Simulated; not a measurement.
{"series": "Adsorption of Ru(EtCp)2 on hydroxylated HfO₂", "what_changes": "its form and face", "about": "These values are gathered from the members' own records, and the series may have further members that aren't given here. A pair of members is compared in the methods that have both. The methods disagree on it if two put it in opposite orders, each by more than any stated margin, and it's otherwise too close to tell if one is within that margin. Signs are counted likewise. A percentage is null where the mean size is within the margin. Agreement between methods doesn't show that they're right.", "quantities": [{"quantity": "adsorption energy, in eV", "methods_and_checks": ["Plane-wave PAW DFT, with one adsorbate in a periodic slab's cell. A learned potential proposed the poses, r²SCAN+rVV10 relaxed the best, and the other functionals took its lowest structure, which they relaxed again on metals and left as it was elsewhere, so another form may be lower in them. Each value is for the lowest structure found in which the adsorbate stays whole, counted from the clean slab and the free adsorbate, and is negative for binding. A member that reacted in every start, or in effect in its lowest structure, is missing. Reactions weren't searched for and no barrier was calculated, so a member with no remark on a lower product may be only metastable too. Members can also differ in their cell, as each one's coverage shows, and unlike surfaces in their slab's thickness and in how fully they're ended."], "members": [{"member": "hydroxylated monoclinic HfO₂(-111), with 2.3 terminal OH and 2.3 bridging OH per nm²", "note": "0.8 per nm²; C partly bonded to the surface's Hf at 2.94 Å; its class is unchecked against measurements", "r²SCAN+rVV10": -1.14, "rev-vdW-DF2": -0.87, "RPBE-D3": -0.96, "HSE06-D3": -1.29, "ωB97M-V": -1.21}, {"member": "hydroxylated monoclinic HfO₂(001), with 7.6 bridging OH per nm²", "note": "0.9 per nm²; no bond to the surface; its class is unchecked against measurements", "r²SCAN+rVV10": -1.1, "rev-vdW-DF2": -0.88, "RPBE-D3": -1.1, "HSE06-D3": -1.27, "ωB97M-V": -1.2}, {"member": "amorphous HfO₂ with 6.7 OH per nm²", "note": "0.8 per nm²; no bond to the surface, reaching below the outermost atoms; its class is unchecked against measurements", "r²SCAN+rVV10": -1.4, "rev-vdW-DF2": -1.16, "RPBE-D3": -1.44, "HSE06-D3": -1.64, "ωB97M-V": -1.52}], "agreement": {"margin": 0.05, "all methods": {"on_each_member's_sign": {"agree": 3, "disagree": 0}, "on_each_pair's_order": {"agree": 2, "disagree": 0, "too_close_to_tell": 1}}, "rev-vdW-DF2 against r²SCAN+rVV10": {"on_each_member's_sign": {"agree": 3, "disagree": 0}, "on_each_pair's_order": {"agree": 2, "disagree": 0, "too_close_to_tell": 1}, "mean_difference": 0.243, "mean_absolute_difference_as_percent_of_the_mean_size": 20.1, "mean_absolute_difference_in_changes_between_members_as_percent_of_their_mean_size": 16.7}, "RPBE-D3 against r²SCAN+rVV10": {"on_each_member's_sign": {"agree": 3, "disagree": 0}, "on_each_pair's_order": {"agree": 2, "disagree": 0, "too_close_to_tell": 1}, "mean_difference": 0.0467, "mean_absolute_difference_as_percent_of_the_mean_size": 6.0, "mean_absolute_difference_in_changes_between_members_as_percent_of_their_mean_size": 73.3}, "HSE06-D3 against r²SCAN+rVV10": {"on_each_member's_sign": {"agree": 3, "disagree": 0}, "on_each_pair's_order": {"agree": 2, "disagree": 0, "too_close_to_tell": 1}, "mean_difference": -0.187, "mean_absolute_difference_as_percent_of_the_mean_size": 15.4, "mean_absolute_difference_in_changes_between_members_as_percent_of_their_mean_size": 30.0}, "ωB97M-V against r²SCAN+rVV10": {"on_each_member's_sign": {"agree": 3, "disagree": 0}, "on_each_pair's_order": {"agree": 2, "disagree": 0, "too_close_to_tell": 1}, "mean_difference": -0.0967, "mean_absolute_difference_as_percent_of_the_mean_size": 8.0, "mean_absolute_difference_in_changes_between_members_as_percent_of_their_mean_size": 16.7}}}]}